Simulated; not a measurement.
{"series": "The 180° wall on (010), with the tetragonal pattern kept and the polar layers in register, moving so that each oxygen stays within its own tetrahedron of cations, with a vacancy of O, with a charge of +2, at (0.25, 0.75, 0.25) of the non-polar parent's cell, in a supercell of 216 sites", "what_changes": "the crystal", "about": "These values are gathered from the members' own records, and the series may have further members that aren't given here. A pair of members is compared in the methods that have both. The methods disagree on it if two put it in opposite orders, each by more than any stated margin, and it's otherwise too close to tell if one is within that margin. Signs are counted likewise. A percentage is null where the mean size is within the margin. Agreement between methods doesn't show that they're right.", "quantities": [{"quantity": "the defect's binding energy to the wall, in eV", "methods_and_checks": ["Plane-wave PAW DFT at 0 K in the DFT code. The structures are r²SCAN+rVV10's, and the other methods are single points on those, scaled to their own lattices. No measured binding energy was found. In cells of 1.5 to 2.25 times the area, those of 54 cases in wurtzites changed on average by 7% of their mean size (one more took another form), three in PbTiO₃ by 27% and nine in HfO₂ by 23%."], "members": [{"member": "HfO₂", "note": "At 2 of its places the flat wall was no minimum, and all or part of it moved with no barrier. At its lowest place the wall is partway through a step. Holding it there costs more for a larger area, so the binding depends on the defects' spacing.", "r²SCAN+rVV10": 0.592, "r²SCAN": 0.522, "PBEsol": 0.526, "LDA": 0.596, "HSE06": 0.516}, {"member": "Hf₀.₅Zr₀.₅O₂ (ordered, in planes that alternate along c)", "note": "From 2 of its places all or part of the flat wall leant or moved, as it relaxed or in the search for lower forms. At its lowest place the wall is partway through a step. Holding it there costs more for a larger area, so the binding depends on the defects' spacing.", "r²SCAN+rVV10": 0.584, "r²SCAN": 0.502, "PBEsol": 0.523, "LDA": 0.619, "HSE06": 0.491}], "agreement": {"margin": 0.02, "all methods": {"on_each_member's_sign": {"agree": 2, "disagree": 0}, "on_each_pair's_order": {"agree": 0, "disagree": 1}}, "r²SCAN against r²SCAN+rVV10": {"on_each_member's_sign": {"agree": 2, "disagree": 0}, "on_each_pair's_order": {"agree": 0, "disagree": 0, "too_close_to_tell": 1}, "mean_difference": -0.076, "mean_absolute_difference_as_percent_of_the_mean_size": 12.9, "mean_absolute_difference_in_changes_between_members_as_percent_of_their_mean_size": null}, "PBEsol against r²SCAN+rVV10": {"on_each_member's_sign": {"agree": 2, "disagree": 0}, "on_each_pair's_order": {"agree": 0, "disagree": 0, "too_close_to_tell": 1}, "mean_difference": -0.0635, "mean_absolute_difference_as_percent_of_the_mean_size": 10.8, "mean_absolute_difference_in_changes_between_members_as_percent_of_their_mean_size": null}, "LDA against r²SCAN+rVV10": {"on_each_member's_sign": {"agree": 2, "disagree": 0}, "on_each_pair's_order": {"agree": 0, "disagree": 0, "too_close_to_tell": 1}, "mean_difference": 0.0195, "mean_absolute_difference_as_percent_of_the_mean_size": 3.3, "mean_absolute_difference_in_changes_between_members_as_percent_of_their_mean_size": null}, "HSE06 against r²SCAN+rVV10": {"on_each_member's_sign": {"agree": 2, "disagree": 0}, "on_each_pair's_order": {"agree": 0, "disagree": 0, "too_close_to_tell": 1}, "mean_difference": -0.0845, "mean_absolute_difference_as_percent_of_the_mean_size": 14.4, "mean_absolute_difference_in_changes_between_members_as_percent_of_their_mean_size": null}}}, {"quantity": "the highest climb to pass the defect, in the harder direction, less the clean wall's barrier, in eV", "methods_and_checks": ["Plane-wave PAW DFT at 0 K in the DFT code. The structures are r²SCAN+rVV10's, and the other methods are single points on those, scaled to their own lattices. These barriers are for a periodic cell, and none has been checked against a measurement. In AlN eight defects' effects on one changed by 100% of their mean size, on average, in a cell of twice the area."], "members": [{"member": "HfO₂", "note": "At 2 of its places the flat wall was no minimum, and all or part of it moved with no barrier. At its lowest place the wall is partway through a step. Holding it there costs more for a larger area, so the binding depends on the defects' spacing. Switching carries the defect along, and a wall that leaves it behind wasn't calculated. The LDA's value may leave out a well halfway through the step.", "r²SCAN+rVV10": 0.613, "r²SCAN": 0.543, "PBEsol": 0.546, "LDA": 0.617, "HSE06": 0.535}, {"member": "Hf₀.₅Zr₀.₅O₂ (ordered, in planes that alternate along c)", "note": "From 2 of its places all or part of the flat wall leant or moved, as it relaxed or in the search for lower forms. At its lowest place the wall is partway through a step. Holding it there costs more for a larger area, so the binding depends on the defects' spacing. Switching carries the defect along, and a wall that leaves it behind wasn't calculated. The LDA's value may leave out a well halfway through the step.", "r²SCAN+rVV10": 0.593, "r²SCAN": 0.515, "PBEsol": 0.523, "LDA": 0.621, "HSE06": 0.491}], "agreement": {"margin": 0.02, "all methods": {"on_each_member's_sign": {"agree": 2, "disagree": 0}, "on_each_pair's_order": {"agree": 0, "disagree": 0, "too_close_to_tell": 1}}, "r²SCAN against r²SCAN+rVV10": {"on_each_member's_sign": {"agree": 2, "disagree": 0}, "on_each_pair's_order": {"agree": 0, "disagree": 0, "too_close_to_tell": 1}, "mean_difference": -0.074, "mean_absolute_difference_as_percent_of_the_mean_size": 12.3, "mean_absolute_difference_in_changes_between_members_as_percent_of_their_mean_size": 40.0}, "PBEsol against r²SCAN+rVV10": {"on_each_member's_sign": {"agree": 2, "disagree": 0}, "on_each_pair's_order": {"agree": 0, "disagree": 0, "too_close_to_tell": 1}, "mean_difference": -0.0685, "mean_absolute_difference_as_percent_of_the_mean_size": 11.4, "mean_absolute_difference_in_changes_between_members_as_percent_of_their_mean_size": 15.0}, "LDA against r²SCAN+rVV10": {"on_each_member's_sign": {"agree": 2, "disagree": 0}, "on_each_pair's_order": {"agree": 0, "disagree": 0, "too_close_to_tell": 1}, "mean_difference": 0.016, "mean_absolute_difference_as_percent_of_the_mean_size": 2.7, "mean_absolute_difference_in_changes_between_members_as_percent_of_their_mean_size": 120.0}, "HSE06 against r²SCAN+rVV10": {"on_each_member's_sign": {"agree": 2, "disagree": 0}, "on_each_pair's_order": {"agree": 0, "disagree": 0, "too_close_to_tell": 1}, "mean_difference": -0.09, "mean_absolute_difference_as_percent_of_the_mean_size": 14.9, "mean_absolute_difference_in_changes_between_members_as_percent_of_their_mean_size": 120.0}}}]}